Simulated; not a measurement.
{"formula": "LaCuAs2", "space_group": "Fmm2", "property": "Bader charges", "method": {"name": "r²SCAN, with Bader's analysis of the density", "program": "our DFT code", "known_error": "In our tests on over 100 crystals, our DFT code's and VASP's mean charges of an element differed by 0.01 e in the median, and by about 0.3 e at most, in perchlorates, where our DFT code's match a calculation with all the electrons."}, "notes": ["Sites are numbered by element in the order of the structure's list, and are given only where an element's atoms differ by 0.05 e or more.", "A Bader charge is not an oxidation state: in a salt it's usually smaller, and in an alloy it also counts how the atoms share the space.", "Our own script averages the atoms' charges, and gives any maximum of the density on a bond between two like atoms of a non-metal or metalloid to those atoms.", "Electrons between the atoms, as in an electride, count as an atom's unless the density has a maximum there."], "structure": {"cell": {"a": 5.695, "b": 20.676, "c": 5.697}, "sites": [["La", "8c", 0, 0.1203, 0], ["Cu", "8b", 0.25, 0.25, 0.249], ["As", "8c", 0, 0.1788, 0.4994], ["As", "8d", 0.2207, 0, 0.2684]], "relaxed_in": "r²SCAN", "starting_structure": "a guess, made by putting other elements into another crystal's structure, and relaxing or resizing it with learned potentials"}, "values": {"mean_charges_e": {"La": 1.6, "Cu": 0.12, "As": -0.86}, "charges_of_unlike_sites_e": {"As1": -1.11, "As2": -0.61}, "mean_basin_volumes_Å3": {"La": 21.4, "Cu": 13.3, "As": 24.6}}, "ground_state": {"method": "r²SCAN", "program": "our DFT code", "energy_above_hull_meV_per_atom": 0, "magnetic_order": "none"}, "notes_on_the_results": {"notes": ["The remaining notes are on the crystal's structure and ground state.", "An estimate puts this formula's other structure higher. It rests on a stored DFT result in VASP's r²SCAN, shifted by a fit to the scale of our DFT code's r²SCAN. Only the shift depends on a structure that a learned potential relaxed."]}, "run_times": {"this_property": ["Our DFT code, r²SCAN single point with Bader charges (8 atoms, 576 k-points): 59 s on 4 vCPUs (AMD EPYC)."]}}